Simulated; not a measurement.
{"material": "I-4 Ni₃P(110) on Pm-3m BaZrO₃(100)", "family": "metals on semiconductors and insulators", "design": {"substrate": "BaZrO3", "film": "Ni3P", "fit": 1}, "method": "One abrupt interface between two stoichiometric slabs in vacuum, at 0 K, with the film strained to the substrate. Indices are on the axes of each space group's standard setting. Each crystal was relaxed beforehand in r²SCAN+rVV10 in VASP. The learned potential PET-MAD ranked its faces and endings, and with D3 chose the arrangement, and but for magnetic metals and some other magnets set the film's thinning and inner displacements and each slab's far face, which DFT holds as they are. r²SCAN+rVV10 in our DFT code (PAW, 480 eV, dipole correction) relaxed up to 6 Å on each side of the interface, and the same atoms of each slab alone, for up to three pairs of endings. The values are those of the pair with the highest work of separation less the cost of its two cuts, which is the potential's less what the bare slabs gain in DFT. Band edges are those of the unstrained bulk crystals in HSE06, plus any spin–orbit shift from r²SCAN in VASP, lined up by the atoms' potentials in each slab's middle, and followed to the interface along any field there.", "check_against_measurements": {"summary": "The barriers were compared with published measurements on 249 pairs, whatever face was measured and with a pair's two barriers related by its measured gap, and were 0.45 eV off for electrons and 0.53 for holes (root mean square), with the largest misses on wide gaps. Their differences between two substrates under one metal beat predicting none, though for electrons only narrowly without the gaps of over 5 eV, but those between two metals on one substrate didn't: they were 0.44 eV off against 0.38, though 70% of those measured at 0.2 eV or more had the right sign. The works were compared with those of 62 pairs, mostly from liquid drops on ceramics or glass and then raised by 28% (the median by which the solid metals' calculated surface energies exceed their liquids' measured surface tensions), and were 0.76 J/m² too high on average, most of all on nitrides, SiC and diamond, and their differences were worse than predicting none (1.04 against 0.54 J/m²). The dipole is unchecked. Where two metals' barriers were calculated to differ by 0.65 eV or more, the measured difference was typically a third of that, so a ranking of metals is the calculation's, and may not hold in real contacts. The 25 electron barriers that were calculated at 0.6 eV or less, with 1.5 eV or more for holes, were 0.5 eV too low on average. About a fifth of the library was added after this comparison: most of its magnets, ordered alloys and semimetals, every crystal of over 24 atoms, and those with Pr, Nd or a noble gas. Eleven electron barriers with those metals, seven of them Cr's, were then 0.77 eV off, or 0.43 without Cr on BN, which was 2.2 eV too low. Three more were stopped unfinished.", "properties": {"electron barrier": {"bar": "missed, with an error in a change of substrate of 0.63 eV, against a bar of 0.40 and 1.31 for predicting no change", "least_change_taken_as_resolved": "0.65 eV"}, "hole barrier": {"bar": "missed, with an error in a change of substrate of 0.80 eV, against a bar of 0.40 and 1.71 for predicting no change", "least_change_taken_as_resolved": "0.8 eV"}}, "failed": {"a barrier's change between two metals on one substrate": "an error of 0.44 eV, against a bar of 0.40 and 0.38 for predicting no change", "work of separation": "an error in a change of 1.04 J/m², against a bar of 0.45 and 0.54 for predicting no change"}}, "known_limit": "Against measurements of liquid metals on crystals with a gap, this method's works of separation did worse than predicting no change. They are those of ideal, clean faces, and can be many times the measured ones, above all on diamond, SiC and nitrides.", "warnings": ["Nothing tests how far the two crystals would react in time, or whether this interface could be grown. Other faces, endings or oxygen contents can give very different values."], "substrate": {"formula": "BaZrO3", "space_group": "Pm-3m", "lattice_lengths_A": [4.195, 4.195, 4.195], "face": "(100)", "cells_in_the_ending": 1, "outer_planes_before_relaxing": "ZrO₂, BaO at 2.1 Å", "on_the_relaxed_bare_face": "each element's outermost atom lies at a depth of 0.0 Å for O, 0.0 Å for Zr and 1.9 Å for Ba", "hse06_gap_eV": 4.68, "r2scan_rvv10_gap_without_spin_orbit_coupling_eV": 3.74, "spin_orbit_coupling_included": true, "bare_ionisation_energy_eV": 6.45, "bare_electron_affinity_eV": 1.77}, "film": {"formula": "Ni3P", "space_group": "I-4", "lattice_lengths_A": [8.844, 8.844, 4.317], "face": "(110)", "cells_in_the_ending": 1, "outer_planes_before_relaxing": "Ni₂, NiP at 0.4 Å, P at 1.0 Å, Ni at 1.3 Å", "on_the_relaxed_bare_face": "each element's outermost atom lies at a depth of 0.0 Å for Ni and 0.2 Å for P", "note": "The lattice lengths are the unstrained crystal's, and the bare levels the strained film's.", "bare_work_function_eV": 4.89}, "fit": "2 cells of Ni₃P(110) on 3 of BaZrO₃(100), with [001] along [010], in 52.8 Å² and 139 atoms; the film is strained by +0.6% and −2.8% in the plane and +1.6% along its normal", "values": {"electron_barrier_eV": 1.46, "hole_barrier_eV": 3.22, "work_of_separation_J_per_m2": 1.58, "shortest_distance_across_A": 2.03, "interface_dipole_eV": 1.66}, "standard_errors": {}, "definitions": {"electron_barrier_eV": "The substrate's conduction edge less the Fermi level.", "hole_barrier_eV": "The Fermi level less the substrate's valence edge.", "work_of_separation_J_per_m2": "The energy to part the interface into two relaxed slabs, with the film still strained.", "shortest_distance_across_A": "The shortest distance between an atom of the substrate and one of the film.", "interface_dipole_eV": "How far joining raises the film's levels against the substrate's, from where a common vacuum level puts them."}, "search": ["the learned potential PET-MAD, with D3's dispersion, relaxed 32 placings of 2 pairs of endings, and has a work of separation of 1.74 J/m² for this one", "BaZrO₃ ends, before relaxing and in one cell of its face, in ZrO₂, BaO at 2.1 Å", "Ni₃P ends, before relaxing and in one cell of its face, in Ni₂, NiP at 0.4 Å, P at 1.0 Å, Ni at 1.3 Å"], "other_endings": ["in the same DFT with BaZrO₃ ending in BaO, ZrO₂ at 2.1 Å, which ranks 0.54 J/m² behind: electron barrier 1.65 eV, hole barrier 3.02 eV, dipole +3.05 eV and work of separation 1.04 J/m², with a bare ionisation energy of 4.86 eV for BaZrO₃ and Ni–O nearest across (its joined cell's furthest atom, of Ni, moved 0.43 Å)"], "bonding": "shortest distance across 2.03 Å (Ni–O, the film's atom first); contacts within 1.17 times their covalent radii and 0.7 Å of both atoms' shortest: Ni–O 11.4 per nm² at 2.03–2.10 Å, Ni–Zr 3.8 per nm² at 2.60–3.16 Å, P–Zr 3.8 per nm² at 2.70–2.86 Å", "structure": {"cell_A": [[4.195, 0.0, 0.0], [0.0, 12.584, 0.0], [0.0, 0.0, 46.08]], "symbols": "Ba O Zr O O Ba O Zr O O Ba O Zr O O Ba O Zr O O Ba O Zr O O Ba O Zr O O Ba O Zr O O Ba O Zr O O Ba O Zr O O Ba O Zr O O Ba O Zr O O Ba O Zr O O Ba O Zr O O Ba O Zr O O Ba O Zr O O Ni Ni P Ni P Ni Ni Ni Ni Ni Ni P Ni P Ni Ni Ni Ni P Ni P Ni Ni Ni Ni Ni Ni P Ni P Ni Ni Ni Ni P Ni P Ni Ni Ni Ni Ni Ni P Ni P Ni Ni Ni Ni P Ni P Ni Ni Ni Ni Ni Ni P Ni P Ni Ni", "substrate_atoms": 75, "positions_from_the_learned_potential_A": [[0.01, 0.0, 7.28], [2.09, 2.09, 7.13], [2.1, 2.1, 9.17], [4.19, 2.09, 9.19], [2.1, 12.58, 9.19], [0.0, 12.58, 11.34], [2.1, 2.1, 11.32], [2.1, 2.1, 13.41], [0.0, 2.1, 13.41], [2.1, 0.0, 13.41], [0.0, 0.0, 15.5], [2.1, 2.1, 15.5], [2.1, 2.1, 17.6], [0.0, 2.1, 17.6], [2.1, 0.0, 17.6], [0.0, 0.0, 19.7], [2.1, 2.1, 19.7], [2.08, 2.1, 21.79], [4.18, 2.1, 21.81], [2.1, 0.0, 21.79], [4.17, 0.03, 23.89], [2.03, 2.08, 23.92], [1.92, 2.09, 26.0], [4.07, 2.06, 25.91], [2.11, 0.0, 25.96], [0.01, 4.2, 7.28], [2.09, 6.29, 7.13], [2.1, 6.29, 9.17], [4.19, 6.29, 9.19], [2.1, 4.19, 9.19], [0.0, 4.19, 11.34], [2.1, 6.29, 11.32], [2.1, 6.29, 13.41], [0.0, 6.29, 13.41], [2.1, 4.19, 13.41], [0.0, 4.19, 15.5], [2.1, 6.29, 15.5], [2.1, 6.29, 17.6], [0.0, 6.29, 17.6], [2.1, 4.19, 17.6], [0.0, 4.19, 19.7], [2.1, 6.29, 19.7], [2.1, 6.29, 21.78], [0.01, 6.29, 21.8], [2.1, 4.19, 21.81], [4.17, 4.19, 23.91], [2.14, 6.29, 23.89], [2.17, 6.32, 25.94], [0.06, 6.28, 25.94], [2.15, 4.2, 25.87], [0.01, 8.39, 7.28], [2.09, 10.48, 7.13], [2.1, 10.49, 9.17], [4.19, 10.48, 9.19], [2.1, 8.39, 9.19], [0.0, 8.39, 11.34], [2.1, 10.49, 11.32], [2.1, 10.49, 13.41], [0.0, 10.49, 13.41], [2.1, 8.39, 13.41], [0.0, 8.39, 15.5], [2.1, 10.49, 15.5], [2.1, 10.49, 17.6], [0.0, 10.49, 17.6], [2.1, 8.39, 17.6], [0.0, 8.39, 19.7], [2.1, 10.49, 19.7], [2.1, 10.49, 21.76], [0.01, 10.48, 21.79], [2.1, 8.39, 21.8], [0.04, 8.39, 23.86], [2.14, 10.51, 23.86], [2.17, 10.49, 25.89], [0.06, 10.52, 25.86], [2.04, 8.39, 25.84], [0.48, 0.24, 38.95], [1.42, 2.68, 38.94], [2.58, 0.9, 38.78], [0.4, 5.01, 38.67], [2.51, 4.44, 38.34], [3.6, 2.61, 37.83], [3.54, 0.03, 36.85], [1.42, 1.32, 36.81], [1.41, 3.7, 36.49], [3.51, 4.96, 36.36], [3.55, 2.3, 35.46], [2.38, 0.43, 35.12], [0.3, 12.58, 34.51], [2.53, 4.0, 34.59], [1.39, 2.19, 34.19], [0.44, 4.63, 34.14], [2.55, 0.4, 32.83], [3.49, 2.82, 32.83], [0.45, 1.01, 32.39], [2.38, 5.0, 32.46], [0.29, 4.58, 31.86], [1.44, 2.72, 31.48], [1.45, 0.02, 30.63], [3.54, 1.29, 30.48], [3.43, 3.64, 30.22], [1.4, 4.97, 30.02], [1.6, 2.13, 29.11], [0.32, 0.25, 28.76], [2.37, 12.38, 28.01], [0.39, 3.86, 28.43], [3.68, 2.02, 27.89], [2.45, 4.36, 27.86], [2.58, 6.53, 38.95], [3.52, 8.98, 38.94], [0.48, 7.2, 38.78], [2.5, 11.3, 38.67], [0.41, 10.73, 38.34], [1.5, 8.9, 37.83], [1.44, 6.32, 36.85], [3.52, 7.61, 36.81], [3.51, 9.99, 36.49], [1.41, 11.26, 36.36], [1.45, 8.59, 35.46], [0.29, 6.72, 35.12], [2.4, 6.28, 34.51], [0.43, 10.29, 34.59], [3.48, 8.48, 34.19], [2.54, 10.92, 34.14], [0.43, 6.68, 32.82], [1.38, 9.1, 32.85], [2.53, 7.29, 32.39], [0.29, 11.3, 32.47], [2.39, 10.88, 31.9], [3.51, 9.0, 31.52], [3.54, 6.29, 30.61], [1.41, 7.58, 30.5], [1.28, 9.94, 30.31], [3.48, 11.28, 30.06], [3.62, 8.42, 29.16], [2.35, 6.59, 28.76], [0.22, 6.06, 28.0], [2.41, 10.14, 28.54], [1.47, 8.35, 27.81], [0.27, 10.71, 27.89]], "relaxed_positions_A": [[0.01, 0.0, 7.28], [2.09, 2.09, 7.13], [2.1, 2.1, 9.17], [4.19, 2.09, 9.19], [2.1, 12.58, 9.19], [0.0, 12.58, 11.34], [2.1, 2.1, 11.32], [2.1, 2.1, 13.41], [0.0, 2.1, 13.41], [2.1, 0.0, 13.41], [0.0, 0.0, 15.5], [2.1, 2.1, 15.5], [2.1, 2.1, 17.6], [0.0, 2.1, 17.6], [2.1, 0.0, 17.6], [0.0, 0.0, 19.7], [2.1, 2.1, 19.7], [2.08, 2.1, 21.8], [4.18, 2.1, 21.8], [2.1, 0.0, 21.78], [4.17, 0.02, 23.92], [2.03, 2.08, 23.92], [1.94, 2.08, 26.0], [4.09, 2.05, 25.93], [2.12, -0.0, 25.94], [0.01, 4.2, 7.28], [2.09, 6.29, 7.13], [2.1, 6.29, 9.17], [4.19, 6.29, 9.19], [2.1, 4.19, 9.19], [0.0, 4.19, 11.34], [2.1, 6.29, 11.32], [2.1, 6.29, 13.41], [0.0, 6.29, 13.41], [2.1, 4.19, 13.41], [0.0, 4.19, 15.5], [2.1, 6.29, 15.5], [2.1, 6.29, 17.6], [0.0, 6.29, 17.6], [2.1, 4.19, 17.6], [0.0, 4.19, 19.7], [2.1, 6.29, 19.7], [2.11, 6.29, 21.79], [0.01, 6.29, 21.79], [2.1, 4.19, 21.79], [4.17, 4.18, 23.94], [2.14, 6.3, 23.89], [2.17, 6.31, 25.94], [0.06, 6.28, 25.92], [2.15, 4.19, 25.86], [0.01, 8.39, 7.28], [2.09, 10.48, 7.13], [2.1, 10.49, 9.17], [4.19, 10.48, 9.19], [2.1, 8.39, 9.19], [0.0, 8.39, 11.34], [2.1, 10.49, 11.32], [2.1, 10.49, 13.41], [0.0, 10.49, 13.41], [2.1, 8.39, 13.41], [0.0, 8.39, 15.5], [2.1, 10.49, 15.5], [2.1, 10.49, 17.6], [0.0, 10.49, 17.6], [2.1, 8.39, 17.6], [0.0, 8.39, 19.7], [2.1, 10.49, 19.7], [2.11, 10.49, 21.77], [0.01, 10.48, 21.78], [2.1, 8.39, 21.79], [0.04, 8.38, 23.88], [2.15, 10.5, 23.86], [2.17, 10.49, 25.9], [0.07, 10.53, 25.86], [2.02, 8.39, 25.86], [0.46, 0.25, 39.0], [1.41, 2.69, 38.98], [2.56, 0.91, 38.82], [0.39, 5.01, 38.71], [2.49, 4.44, 38.38], [3.58, 2.61, 37.88], [3.52, 0.04, 36.89], [1.4, 1.33, 36.86], [1.39, 3.7, 36.54], [3.49, 4.97, 36.4], [3.53, 2.31, 35.51], [2.37, 0.43, 35.16], [0.28, 12.58, 34.55], [2.51, 4.01, 34.63], [1.37, 2.19, 34.23], [0.43, 4.64, 34.19], [2.54, 0.41, 32.86], [3.48, 2.82, 32.86], [0.44, 1.02, 32.42], [2.37, 5.01, 32.49], [0.29, 4.58, 31.89], [1.43, 2.71, 31.51], [1.45, 0.02, 30.65], [3.54, 1.29, 30.49], [3.42, 3.65, 30.26], [1.39, 4.98, 30.03], [1.58, 2.13, 29.14], [0.32, 0.24, 28.76], [2.35, 12.38, 28.02], [0.36, 3.88, 28.46], [3.66, 2.02, 27.94], [2.41, 4.36, 27.87], [2.56, 6.54, 39.0], [3.5, 8.98, 38.98], [0.46, 7.2, 38.82], [2.48, 11.31, 38.71], [0.39, 10.74, 38.38], [1.48, 8.91, 37.88], [1.42, 6.33, 36.89], [3.5, 7.62, 36.86], [3.49, 10.0, 36.54], [1.39, 11.26, 36.4], [1.43, 8.6, 35.51], [0.27, 6.73, 35.16], [2.38, 6.29, 34.55], [0.42, 10.3, 34.63], [3.46, 8.48, 34.23], [2.52, 10.93, 34.19], [0.42, 6.7, 32.85], [1.37, 9.11, 32.88], [2.52, 7.29, 32.41], [0.28, 11.31, 32.5], [2.4, 10.88, 31.92], [3.51, 8.99, 31.53], [3.53, 6.3, 30.64], [1.41, 7.59, 30.5], [1.28, 9.95, 30.35], [3.48, 11.28, 30.07], [3.62, 8.42, 29.16], [2.36, 6.58, 28.77], [0.21, 6.07, 27.99], [2.39, 10.14, 28.57], [1.48, 8.33, 27.84], [0.24, 10.71, 27.88]], "largest_force_eV_per_A": 0.012}, "run_times": ["structure search with the learned potential PET-MAD and D3 (139 atoms): 213 s on 16 vCPUs (AMD EPYC).", "r²SCAN+rVV10 potentials and edges of a bulk crystal in our DFT code (5 atoms): 5 s on 16 vCPUs (AMD EPYC).", "HSE06 band edges of a bulk crystal in our DFT code (5 atoms): 5 s on 16 vCPUs (AMD EPYC).", "r²SCAN+rVV10 relaxation of a slab in our DFT code, 5 runs (64 to 139 atoms): 40 to 594 s each on 16 vCPUs (AMD EPYC, Intel Xeon).", "r²SCAN+rVV10 single point of a slab in our DFT code, 2 runs (139 atoms): 278 to 444 s each on 60 vCPUs (AMD EPYC, Intel Xeon).", "r²SCAN+rVV10 single point of a slab in our DFT code, 3 runs (64 to 75 atoms): 50 to 90 s each on 16 vCPUs (AMD EPYC)."]}